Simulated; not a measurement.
{"formula": "Fr3Rb2AuSb2", "space_group": "R-3m", "property": "effective masses", "method": {"name": "r²SCAN+rVV10 without spin–orbit coupling or phonons, as the bare bands' conductivity masses, averaged over each edge's carriers at 300 K", "program": "The DFT code and BoltzTraP2 26.3.1", "known_error": "In our tests against HSE06 with spin–orbit coupling, r²SCAN's mean masses were 8% off for the electrons of 12 semiconductors and 13% off for the holes of nine, which were mostly too light."}, "notes": ["A carrier's mass is the harmonic mean over directions.", "The distance to the next band is the least at one k-point, among the states within 0.1 eV of the edge.", "Spin–orbit coupling on its heavy atoms can change the masses markedly.", "Coordinates of k are in the reciprocal axes of the conventional cell.", "The remaining notes are on the crystal's structure and ground state.", "Nearly all the compounds of Fr from which the hull is built are copies of like elements' compounds, so a missing competing phase is likelier than usual.", "Without spin–orbit coupling, a narrow gap in r²SCAN+rVV10 of a compound of Sb, Te, Hg or Tl can be too wide as well as too narrow.", "With spin–orbit coupling a gap in r²SCAN+rVV10 is usually too narrow, so it needn't be nearer the real one than the gap without."], "structure": {"cell": {"a": 6.356, "c": 29.586}, "sites": [["Fr", "3a", 0, 0, 0], ["Fr", "6c", 0, 0, 0.1387], ["Rb", "6c", 0, 0, 0.284], ["Au", "3b", 0, 0, 0.5], ["Sb", "6c", 0, 0, 0.4098]], "relaxed_in": "r²SCAN+rVV10", "starting_structure": "a guess, made by putting other elements into another crystal's structure, with its cell estimated from like compounds, by learned potentials and a fit to DFT's volumes"}, "values": {"electron_mass_mₑ": 0.18, "electron_masses_by_direction_mₑ": {"in the ab plane": 0.19, "along c": 0.16}, "electron_density_of_states_mass_mₑ": 0.18, "effective_density_of_conduction_states_at_300_K_per_cm3": 1.9e+18, "conduction_bottom_at": "Γ", "distance_to_the_next_conduction_band_eV": 0.76, "hole_mass_mₑ": 1.2, "hole_masses_by_direction_mₑ": {"in the ab plane": 1.2, "along c": 1.0}, "hole_density_of_states_mass_mₑ": 3.7, "effective_density_of_valence_states_at_300_K_per_cm3": 1.8e+20, "valence_top_at": "zone-boundary point k = (0.5, 0, 0.5)", "distance_to_the_next_valence_band_eV": 0.0}, "ground_state": {"method": "r²SCAN+rVV10", "program": "dft", "energy_above_hull_meV_per_atom": 0, "magnetic_order": "none"}, "run_times": {"this_property": ["r²SCAN+rVV10 single point with band energies (8 atoms, 36 k-points, bands at 28 k-points): 55 s on 4 vCPUs (Intel Xeon).", "r²SCAN+rVV10 single point with band energies, 5 runs (8 atoms, 36 k-points): from 16 s (bands at 55 k-points) to 39 s (bands at 320 k-points) on 16 vCPUs, summing to 2.4 min.", "BoltzTraP2, band interpolation and Boltzmann transport (8 atoms, 5 bands, 482 irreducible k-points): 13 s on 4 vCPUs (AMD EPYC).", "Together these used 42 vCPU-minutes."]}}